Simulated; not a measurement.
{"material": "P4₂/nmc HfO₂(100) on P2₁/c SrBiO₃(10-1)", "family": "junctions of semiconductors and insulators", "design": {"substrate": "SrBiO3", "film": "HfO2 P4_2/nmc", "fit": 1}, "method": "One abrupt interface between two stoichiometric slabs in vacuum, at 0 K, with the film strained to the substrate. Indices are on the axes of each space group's standard setting. Each crystal was relaxed beforehand in r²SCAN+rVV10 in VASP. The learned potential PET-MAD ranked its faces and endings, and with D3 chose the arrangement, and but for magnetic metals and some other magnets set the film's thinning and inner displacements and each slab's far face, which DFT holds as they are. r²SCAN+rVV10 in our DFT code (PAW, 480 eV, dipole correction) relaxed up to 6 Å on each side of the interface, and the same atoms of each slab alone, for up to three pairs of endings. The values are those of the pair with the highest work of separation less the cost of its two cuts, which is the potential's less what the bare slabs gain in DFT. Band edges are those of the unstrained bulk crystals in HSE06, plus any spin–orbit shift from r²SCAN in VASP, lined up by the atoms' potentials in each slab's middle, and followed to the interface along any field there.", "check_against_measurements": {"summary": "The valence offsets were compared with published measurements on 103 pairs, whatever face was measured, and the conduction offsets on 40, many of them derived from measured gaps. They were 0.91 and 0.93 eV off (root mean square). Half of the valence offsets were within 0.38 eV, but 19 missed by over 1 eV, and the worst by 3.9 eV. Sorted afterwards, those with a face that is said to be made neutral by a partly filled plane, or with a warning of a field, did no better than predicting no change, and those with a gap of over 6 eV were about 1.2 eV off. The work and the dipole are unchecked. About a fifth of the library was added after this comparison: most of its magnets, ordered alloys and semimetals, every crystal of over 24 atoms, and those with Pr, Nd or a noble gas.", "properties": {"valence offset": {"bar": "missed, with a mean error in a change of 0.92 eV, against a bar of 0.35 and 1.76 for predicting no change", "least_change_taken_as_resolved": "0.95 eV"}, "conduction offset": {"bar": "missed, with a mean error in a change of 0.70 eV, against a bar of 0.35 and 1.42 for predicting no change", "least_change_taken_as_resolved": "0.95 eV"}}}, "warnings": ["Spin–orbit coupling may close or invert SrBiO₃'s gap, which these edges don't allow for, so they may be out by a few tenths of an eV.", "Nothing tests how far the two crystals would react in time, or whether this interface could be grown. Other faces, endings or oxygen contents can give very different values."], "substrate": {"formula": "SrBiO3", "space_group": "P2_1/c", "lattice_lengths_A": [5.937, 6.121, 10.35], "face": "(10-1)", "cells_in_the_ending": 1, "outer_planes_before_relaxing": "O₂, O at 0.6 Å, Sr₂Bi₂ at 1.3 Å, O at 1.9 Å", "on_the_relaxed_bare_face": "each element's outermost atom lies at a depth of 0.0 Å for O, 0.6 Å for Sr and 0.7 Å for Bi", "hse06_gap_eV": 1.09, "r2scan_rvv10_gap_without_spin_orbit_coupling_eV": 0.68, "spin_orbit_coupling_included": true, "bare_ionisation_energy_eV": 4.86, "bare_electron_affinity_eV": 3.77}, "film": {"formula": "HfO2", "space_group": "P4_2/nmc", "lattice_lengths_A": [3.564, 3.564, 5.152], "face": "(100)", "cells_in_the_ending": 1, "outer_planes_before_relaxing": "HfO₂, HfO₂ at 1.8 Å", "on_the_relaxed_bare_face": "each element's outermost atom lies at a depth of 0.0 Å for O and 0.3 Å for Hf", "note": "The lattice lengths are the unstrained crystal's, and the bare levels the strained film's.", "hse06_gap_eV": 6.3, "r2scan_rvv10_gap_without_spin_orbit_coupling_eV": 5.16, "spin_orbit_coupling_included": true, "bare_ionisation_energy_eV": 7.05, "bare_electron_affinity_eV": 0.74}, "fit": "3 cells of HfO₂(100) on 1 of SrBiO₃(10-1), with [011] along [010], in 51.9 Å² and 179 atoms; the film is strained by −1.7% and −4.1% in the plane and +2.3% along its normal", "values": {"valence_offset_eV": -2.01, "conduction_offset_eV": 3.21, "work_of_separation_J_per_m2": 2.13, "shortest_distance_across_A": 2.04, "interface_dipole_eV": 0.18, "alignment": "straddling (type I), with the lower conduction edge in SrBiO₃ and the higher valence edge in SrBiO₃"}, "standard_errors": {"work_of_separation_J_per_m2": 0.03, "valence_offset_eV": 0.01, "conduction_offset_eV": 0.01, "interface_dipole_eV": 0.17}, "definitions": {"valence_offset_eV": "The film's valence edge less the substrate's.", "conduction_offset_eV": "The film's conduction edge less the substrate's.", "work_of_separation_J_per_m2": "The energy to part the interface into two relaxed slabs, with the film still strained.", "shortest_distance_across_A": "The shortest distance between an atom of the substrate and one of the film.", "interface_dipole_eV": "How far joining raises the film's levels against the substrate's, from where a common vacuum level puts them.", "standard_errors": "Rough allowances for tied endings, a field in a slab, charge in r²SCAN's bands or a semimetal's gap on the k-mesh. They aren't statistical, and leave out the method's own error."}, "search": ["the learned potential PET-MAD, with D3's dispersion, relaxed 64 placings of 2 pairs of endings, and has a work of separation of 2.17 J/m² for this one", "SrBiO₃ ends, before relaxing and in one cell of its face, in O₂, O at 0.6 Å, Sr₂Bi₂ at 1.3 Å, O at 1.9 Å", "HfO₂ ends, before relaxing and in one cell of its face, in HfO₂, HfO₂ at 1.8 Å"], "other_endings": ["in the same DFT with SrBiO₃ ending in O, O at 0.6 Å, O at 1.2 Å, Sr₂Bi₂ at 1.9 Å (the cut goes through a plane of O₂, and leaves it partly filled, with O), which ranks 0.06 J/m² behind: valence offset −2.02 eV, conduction offset +3.19 eV, dipole −0.15 eV and work of separation 2.08 J/m², with a bare ionisation energy of 5.18 eV for SrBiO₃ and Hf–O nearest across (its joined cell's furthest atom, of O, moved 3.40 Å; less sure, for a rearranged joined cell)", "another pair of endings ties with the first, in this ranking or in the potential's alone, so its values could have come first"], "bonding": "shortest distance across 2.04 Å (Hf–O, the film's atom first); contacts within 1.17 times their covalent radii and 0.7 Å of both atoms' shortest: Hf–O 5.8 per nm² at 2.04–2.15 Å, O–Bi 1.9 per nm² at 2.10 Å, O–Sr 3.9 per nm² at 2.59–2.62 Å", "structure": {"cell_A": [[6.121, 0.0, 0.0], [0.0, 8.479, 0.0], [0.0, 0.0, 56.0]], "symbols": "O O O Sr Bi Bi Sr O O O O O O Sr Bi Bi Sr O O O O O O Sr Bi Bi Sr O O O O O O Sr Bi Bi Sr O O O O O O Sr Bi Bi Sr O O O O O O Sr Bi Bi Sr O O O O O O Sr Bi Bi Sr O O O O O O Sr Bi Bi Sr O O O Hf O O Hf O O Hf O O Hf O O Hf O O Hf O O Hf O O Hf O O Hf O O Hf O O Hf O O Hf O O Hf O O Hf O O Hf O O Hf O O Hf O O Hf O O Hf O O Hf O O Hf O O Hf O O Hf O O Hf O O Hf O O Hf O O Hf O O Hf O O Hf O O Hf O O Hf O O Hf O O Hf O O", "substrate_atoms": 80, "positions_from_the_learned_potential_A": [[0.7, 8.38, 6.68], [0.89, 4.29, 6.84], [3.13, 2.19, 7.01], [5.74, 6.35, 7.54], [2.75, 4.16, 7.67], [2.61, 0.01, 7.4], [5.75, 2.08, 7.23], [3.15, 6.23, 7.75], [4.71, 3.96, 8.61], [4.91, 0.44, 8.89], [2.04, 3.9, 9.58], [1.91, 0.31, 9.41], [0.26, 6.44, 9.89], [3.41, 2.02, 10.44], [0.01, 8.47, 10.47], [6.11, 4.21, 10.5], [2.78, 6.35, 10.53], [5.94, 2.01, 11.11], [4.36, 7.99, 11.6], [4.23, 4.68, 11.74], [1.17, 8.04, 12.21], [1.3, 4.73, 12.35], [2.8, 2.22, 12.84], [5.81, 6.37, 13.38], [3.06, 4.24, 13.46], [3.06, 8.48, 13.46], [0.31, 2.11, 13.54], [3.32, 6.26, 14.07], [4.82, 3.75, 14.56], [4.95, 0.44, 14.71], [1.89, 3.8, 15.18], [1.76, 0.49, 15.32], [0.26, 6.46, 15.81], [3.37, 2.13, 16.35], [0.0, 8.48, 16.43], [0.0, 4.24, 16.43], [2.75, 6.35, 16.5], [5.87, 2.02, 17.04], [4.36, 7.99, 17.53], [4.23, 4.68, 17.68], [1.17, 8.04, 18.14], [1.3, 4.73, 18.29], [2.8, 2.22, 18.78], [5.81, 6.37, 19.32], [3.06, 4.24, 19.39], [3.06, 8.48, 19.39], [0.31, 2.11, 19.47], [3.32, 6.26, 20.01], [4.82, 3.75, 20.5], [4.95, 0.44, 20.64], [1.89, 3.8, 21.11], [1.76, 0.49, 21.26], [0.26, 6.46, 21.75], [3.37, 2.13, 22.29], [0.0, 8.48, 22.36], [0.0, 4.24, 22.36], [2.75, 6.35, 22.44], [5.87, 2.02, 22.98], [4.36, 7.99, 23.47], [4.23, 4.68, 23.61], [1.17, 8.04, 24.08], [1.33, 4.75, 24.15], [2.85, 2.26, 24.72], [5.8, 6.31, 25.19], [3.03, 4.28, 25.36], [3.06, 0.03, 25.27], [0.32, 2.24, 25.4], [3.3, 6.3, 25.92], [4.85, 3.83, 26.49], [4.9, 0.68, 26.58], [1.73, 3.8, 26.91], [1.73, 0.39, 27.14], [0.13, 6.5, 27.61], [3.2, 2.13, 28.19], [6.06, 0.06, 28.17], [5.81, 4.4, 28.41], [2.56, 6.55, 28.35], [0.23, 2.07, 28.94], [4.29, 8.05, 29.16], [3.65, 4.42, 29.03], [3.43, 4.28, 48.99], [3.34, 2.2, 49.32], [1.37, 3.59, 49.24], [4.42, 1.47, 47.63], [4.49, 3.55, 47.41], [2.44, 4.95, 47.37], [3.14, 4.5, 45.43], [2.94, 2.49, 45.45], [0.88, 3.92, 45.57], [4.13, 1.66, 43.7], [4.28, 3.7, 43.7], [2.26, 5.08, 43.7], [3.1, 4.52, 41.88], [2.95, 2.49, 41.88], [0.89, 3.93, 41.88], [4.13, 1.66, 40.05], [4.28, 3.7, 40.06], [2.26, 5.08, 40.05], [3.1, 4.52, 38.23], [2.95, 2.49, 38.23], [0.89, 3.93, 38.23], [4.13, 1.66, 36.41], [4.28, 3.7, 36.41], [2.26, 5.08, 36.41], [3.08, 4.47, 34.6], [2.93, 2.41, 34.5], [0.92, 3.95, 34.67], [3.94, 1.6, 32.66], [4.23, 3.65, 32.66], [2.16, 5.05, 32.83], [3.18, 4.42, 31.01], [3.04, 2.29, 30.78], [1.11, 3.93, 30.77], [1.39, 1.45, 48.99], [1.3, 7.86, 49.32], [5.45, 0.77, 49.24], [2.38, 7.12, 47.63], [2.45, 0.73, 47.41], [0.4, 2.12, 47.37], [1.1, 1.67, 45.43], [0.9, 8.15, 45.45], [4.96, 1.09, 45.57], [2.09, 7.31, 43.7], [2.24, 0.87, 43.7], [0.21, 2.25, 43.7], [1.06, 1.7, 41.88], [0.91, 8.14, 41.88], [4.97, 1.1, 41.88], [2.09, 7.31, 40.05], [2.24, 0.87, 40.06], [0.21, 2.25, 40.05], [1.06, 1.7, 38.23], [0.91, 8.14, 38.23], [4.97, 1.1, 38.23], [2.09, 7.31, 36.41], [2.24, 0.87, 36.41], [0.21, 2.25, 36.41], [0.99, 1.73, 34.56], [0.96, 8.13, 34.63], [5.01, 1.12, 34.52], [2.15, 7.2, 32.82], [2.04, 0.75, 32.51], [0.39, 2.54, 32.76], [0.98, 1.81, 30.93], [0.82, 8.07, 30.01], [5.27, 0.95, 31.33], [5.47, 7.1, 48.99], [5.38, 5.03, 49.32], [3.41, 6.42, 49.24], [0.34, 4.29, 47.63], [0.41, 6.38, 47.41], [4.48, 7.77, 47.37], [5.18, 7.33, 45.43], [4.98, 5.32, 45.45], [2.92, 6.75, 45.57], [0.05, 4.49, 43.7], [0.2, 6.52, 43.7], [4.3, 7.9, 43.7], [5.14, 7.35, 41.88], [4.99, 5.31, 41.88], [2.93, 6.76, 41.88], [0.05, 4.49, 40.05], [0.2, 6.52, 40.06], [4.3, 7.9, 40.05], [5.14, 7.35, 38.23], [4.99, 5.31, 38.23], [2.93, 6.76, 38.23], [0.05, 4.49, 36.41], [0.2, 6.52, 36.41], [4.3, 7.9, 36.41], [5.18, 7.36, 34.59], [5.02, 5.32, 34.44], [2.94, 6.67, 34.64], [0.07, 4.57, 32.6], [0.19, 6.75, 32.62], [4.14, 7.89, 32.86], [4.97, 7.38, 31.01], [5.13, 5.32, 30.97], [2.95, 6.6, 30.98]], "relaxed_positions_A": [[0.7, 8.38, 6.68], [0.89, 4.29, 6.84], [3.13, 2.19, 7.01], [5.74, 6.35, 7.54], [2.75, 4.16, 7.67], [2.61, 0.01, 7.4], [5.75, 2.08, 7.23], [3.15, 6.23, 7.75], [4.71, 3.96, 8.61], [4.91, 0.44, 8.89], [2.04, 3.9, 9.58], [1.91, 0.31, 9.41], [0.26, 6.44, 9.89], [3.41, 2.02, 10.44], [0.01, 8.47, 10.47], [6.11, 4.21, 10.5], [2.78, 6.35, 10.53], [5.94, 2.01, 11.11], [4.36, 7.99, 11.6], [4.23, 4.68, 11.74], [1.17, 8.04, 12.21], [1.3, 4.73, 12.35], [2.8, 2.22, 12.84], [5.81, 6.37, 13.38], [3.06, 4.24, 13.46], [3.06, 8.48, 13.46], [0.31, 2.11, 13.54], [3.32, 6.26, 14.07], [4.82, 3.75, 14.56], [4.95, 0.44, 14.71], [1.89, 3.8, 15.18], [1.76, 0.49, 15.32], [0.26, 6.46, 15.81], [3.37, 2.13, 16.35], [0.0, 8.48, 16.43], [0.0, 4.24, 16.43], [2.75, 6.35, 16.5], [5.87, 2.02, 17.04], [4.36, 7.99, 17.53], [4.23, 4.68, 17.68], [1.17, 8.04, 18.14], [1.3, 4.73, 18.29], [2.8, 2.22, 18.78], [5.81, 6.37, 19.32], [3.06, 4.24, 19.39], [3.06, 8.48, 19.39], [0.31, 2.11, 19.47], [3.32, 6.26, 20.01], [4.82, 3.75, 20.5], [4.95, 0.44, 20.64], [1.89, 3.8, 21.11], [1.76, 0.49, 21.26], [0.26, 6.46, 21.75], [3.37, 2.13, 22.29], [0.0, 8.48, 22.36], [0.0, 4.24, 22.36], [2.75, 6.35, 22.44], [5.87, 2.02, 22.98], [4.36, 7.99, 23.47], [4.23, 4.68, 23.61], [1.17, 8.04, 24.08], [1.33, 4.76, 24.15], [2.84, 2.25, 24.72], [5.8, 6.31, 25.19], [3.03, 4.28, 25.37], [3.05, 0.03, 25.28], [0.31, 2.25, 25.4], [3.31, 6.3, 25.94], [4.85, 3.84, 26.49], [4.88, 0.71, 26.58], [1.72, 3.79, 26.91], [1.73, 0.4, 27.14], [0.13, 6.51, 27.59], [3.21, 2.14, 28.19], [6.05, 0.06, 28.16], [5.82, 4.4, 28.41], [2.56, 6.56, 28.37], [0.2, 2.06, 28.95], [4.29, 8.07, 29.17], [3.66, 4.43, 29.03], [3.42, 4.29, 48.99], [3.33, 2.21, 49.32], [1.36, 3.6, 49.25], [4.41, 1.48, 47.63], [4.47, 3.56, 47.41], [2.42, 4.96, 47.38], [3.13, 4.51, 45.43], [2.93, 2.5, 45.46], [0.86, 3.93, 45.58], [4.11, 1.67, 43.71], [4.27, 3.7, 43.71], [2.24, 5.09, 43.71], [3.09, 4.53, 41.88], [2.94, 2.5, 41.89], [0.88, 3.94, 41.88], [4.11, 1.67, 40.06], [4.27, 3.7, 40.06], [2.24, 5.09, 40.06], [3.09, 4.53, 38.24], [2.94, 2.5, 38.24], [0.88, 3.94, 38.24], [4.11, 1.67, 36.41], [4.27, 3.7, 36.42], [2.24, 5.09, 36.41], [3.07, 4.48, 34.62], [2.92, 2.41, 34.5], [0.91, 3.96, 34.67], [3.91, 1.59, 32.66], [4.26, 3.63, 32.66], [2.17, 5.04, 32.82], [3.19, 4.41, 31.01], [3.04, 2.28, 30.77], [1.11, 3.93, 30.75], [1.38, 1.46, 48.99], [1.29, 7.86, 49.32], [5.44, 0.77, 49.25], [2.37, 7.13, 47.63], [2.43, 0.74, 47.41], [0.38, 2.13, 47.38], [1.09, 1.68, 45.43], [0.89, 8.15, 45.46], [4.95, 1.1, 45.58], [2.07, 7.32, 43.71], [2.23, 0.88, 43.71], [0.2, 2.26, 43.71], [1.05, 1.7, 41.88], [0.9, 8.15, 41.89], [4.96, 1.11, 41.88], [2.07, 7.32, 40.06], [2.23, 0.88, 40.06], [0.2, 2.26, 40.06], [1.05, 1.7, 38.24], [0.9, 8.15, 38.24], [4.96, 1.11, 38.24], [2.07, 7.32, 36.41], [2.23, 0.88, 36.42], [0.2, 2.26, 36.41], [0.97, 1.74, 34.57], [0.95, 8.14, 34.63], [5.0, 1.13, 34.52], [2.15, 7.19, 32.81], [2.03, 0.72, 32.49], [0.45, 2.56, 32.76], [0.98, 1.8, 30.93], [0.81, 8.07, 30.01], [5.28, 0.95, 31.38], [5.46, 7.11, 48.99], [5.37, 5.04, 49.32], [3.4, 6.43, 49.25], [0.33, 4.3, 47.63], [0.39, 6.39, 47.41], [4.46, 7.78, 47.38], [5.17, 7.33, 45.43], [4.97, 5.33, 45.46], [2.91, 6.75, 45.58], [0.03, 4.5, 43.71], [0.19, 6.53, 43.71], [4.28, 7.91, 43.71], [5.13, 7.36, 41.88], [4.98, 5.32, 41.89], [2.92, 6.76, 41.88], [0.03, 4.5, 40.06], [0.19, 6.53, 40.06], [4.28, 7.91, 40.06], [5.13, 7.36, 38.24], [4.98, 5.32, 38.24], [2.92, 6.76, 38.24], [0.03, 4.5, 36.41], [0.19, 6.53, 36.42], [4.28, 7.91, 36.41], [5.18, 7.37, 34.6], [5.01, 5.32, 34.44], [2.92, 6.67, 34.64], [0.07, 4.56, 32.61], [0.19, 6.75, 32.62], [4.13, 7.88, 32.87], [4.97, 7.38, 31.02], [5.13, 5.32, 30.97], [2.95, 6.6, 30.97]], "largest_force_eV_per_A": 0.01}, "notes_on_the_results": {"warnings": ["In the slab of HfO₂, the elements' potentials have shifted from the bulk's by amounts that differ by 0.26 eV, and their mean places its edges."]}, "run_times": ["structure search with the learned potential PET-MAD and D3 (179 atoms): 902 s on 16 vCPUs (AMD EPYC).", "r²SCAN+rVV10 potentials and edges of a bulk crystal in our DFT code, 2 runs (6 to 20 atoms): 4 to 9 s each on 16 vCPUs (AMD EPYC).", "HSE06 band edges of a bulk crystal in our DFT code (20 atoms): 9 s on 60 vCPUs (AMD EPYC).", "HSE06 band edges of a bulk crystal in our DFT code (6 atoms): 7 s on 16 vCPUs (AMD EPYC).", "r²SCAN+rVV10 relaxation of a slab in our DFT code, 5 runs (80 to 179 atoms): 70 to 1,349 s each on 16 vCPUs (AMD EPYC, Intel Xeon).", "r²SCAN+rVV10 single point of a slab in our DFT code, 5 runs (80 to 179 atoms): 81 to 479 s each on 16 vCPUs (AMD EPYC)."]}